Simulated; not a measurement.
{"formula": "Nb3Se5", "space_group": "P1", "property": "Bader charges", "method": {"name": "r²SCAN, with Bader's analysis of the density", "program": "our DFT code", "known_error": "In our tests on over 100 crystals, our DFT code's and VASP's mean charges of an element differed by 0.01 e in the median, and by about 0.3 e at most, in perchlorates, where our DFT code's match a calculation with all the electrons."}, "notes": ["Sites are numbered by element in the order of the structure's list, and are given only where an element's atoms differ by 0.05 e or more.", "A Bader charge is not an oxidation state: in a salt it's usually smaller, and in an alloy it also counts how the atoms share the space.", "Our own script averages the atoms' charges, and gives any maximum of the density on a bond between two like atoms of a non-metal or metalloid to those atoms.", "Electrons between the atoms, as in an electride, count as an atom's unless the density has a maximum there."], "caution": "The crystal's structure or ground state is in some doubt; see the notes after the results.", "values": {"mean_charges_e": {"Nb": 1.42, "Se": -0.85}, "charges_of_unlike_sites_e": {"Nb1": 1.4, "Nb2": 1.59, "Nb3": 1.39, "Nb4": 1.37, "Nb5": 1.42, "Nb6": 1.36, "Se1": -0.91, "Se2": -0.88, "Se3": -0.79, "Se4": -0.88, "Se5": -0.93, "Se6": -0.78, "Se7": -0.78, "Se8": -0.9, "Se9": -0.9, "Se10": -0.77}, "mean_basin_volumes_Å3": {"Nb": 14.4, "Se": 24.9}}, "structure": {"cell": {"a": 6.089, "b": 7.472, "c": 8.282, "alpha": 108.23, "beta": 97.23, "gamma": 105.58}, "sites": [["Nb", "1a", 0, 0, 0], ["Nb", "1a", 0.0734, 0.3114, 0.7826], ["Nb", "1a", 0.1961, 0.3893, 0.4043], ["Nb", "1a", 0.4046, 0.7865, 0.7995], ["Nb", "1a", 0.599, 0.1906, 0.1942], ["Nb", "1a", 0.8044, 0.5838, 0.599], ["Se", "1a", 0.0354, 0.6493, 0.9169], ["Se", "1a", 0.1038, 0.9453, 0.6898], ["Se", "1a", 0.2319, 0.0353, 0.2993], ["Se", "1a", 0.305, 0.3578, 0.0983], ["Se", "1a", 0.4539, 0.4304, 0.7055], ["Se", "1a", 0.5017, 0.7434, 0.4962], ["Se", "1a", 0.6355, 0.837, 0.1024], ["Se", "1a", 0.6974, 0.1511, 0.8899], ["Se", "1a", 0.8151, 0.2133, 0.4882], ["Se", "1a", 0.9037, 0.5492, 0.2974]], "relaxed_in": "r²SCAN", "starting_structure": "a guess, made by putting other elements into another crystal's structure, and relaxing or resizing it with learned potentials"}, "ground_state": {"method": "r²SCAN", "program": "our DFT code", "energy_above_hull_meV_per_atom": 20, "magnetic_order": "none"}, "notes_on_the_results": {"notes": ["The remaining notes are on the crystal's structure and ground state.", "The ground state's bands, in r²SCAN, touch or overlap only slightly, and that functional can close a real gap."]}, "run_times": {"this_property": ["Our DFT code, r²SCAN single point with Bader charges (16 atoms, 288 k-points): 69 s on 16 vCPUs (AMD EPYC)."]}}